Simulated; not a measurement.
{"property": "energy of slip along a plane", "host": "AlAs", "host_structure": "zinc-blende", "slip": "slip by 1/2[1 -1 0] on (1 1 1), in the shuffle set", "series": ["The slip by 1/2[1 -1 0] on (1 1 1), in the shuffle set in zinc-blende crystals", "Slip in zinc-blende AlAs"], "definition": "It's the generalised stacking-fault energy: the excess over the perfect crystal, for each unit of area, as the crystal above a plane slips on that below. Its highest value is the unstable fault energy, and isn't a dislocation's Peierls barrier. On the straight path the atoms and the cell relax only along the normal. Its second half mirrors its first. On the free path they also relax sideways, at right angles to the vector. No atom relaxes along the vector, and the plane keeps its smallest cell, so a lower route may exist.", "method": "r²SCAN, with plane waves and PAW, in a leaning periodic cell of 14 atoms with no vacuum, and one slip plane in its 23 Å. The learned potential PET-MAD mapped 165 shifts, up to 1.4 Å to either side of the straight path. Its lowest route gave the free path's starts. The plane waves faded out smoothly about a cutoff of 390 eV, with Gaussian smearing of 0.05 eV, and energies are taken to zero width. It was relaxed on 7×7×1 k-points, and its energy is on 12×12×1. The DFT code's search for lower electronic states ran on each final structure, and included magnetic ones. HSE06, PBEsol and LDA repeated the highest points as single points on r²SCAN's structures, at 300, 300 and 300 eV. The structures were scaled by 0.999 for PBEsol and 0.991 for LDA, which brings the pure host to that functional's own volume. HSE06 took the coarser mesh, and its energies add r²SCAN's change from that to the finer one. There is no spin–orbit coupling, and no vibration or temperature. Neighbours are listed out to 3.00 Å, or to 1.22 times the nearest one's distance if that is more.", "known_errors": "The energy of slip hasn't been checked against measurements. Cells half as long again moved six curves' tops by 0.3% on average. A search on a wider grid, with about four times the points, found no lower unbroken path for any of 20 curves drawn at random.", "geometry_r2SCAN": {"vector_in_the_printed_cells_ang": [2.008, -3.478, 0.0], "its_length_ang": 4.016, "gap_between_the_atomic_planes_ang": 2.459}, "straight_path": {"highest_energy_mJ_per_m2": {"r2SCAN": 1260, "HSE06": 1240, "PBEsol": 1026, "LDA": 1064}, "agreement": "The methods agree on the sign. They span 234, or 20% of their mean size.", "its_share_of_the_vector": 0.5, "steepest_slope_r2SCAN_GPa": 10.5, "curve_r2SCAN": {"share_of_the_vector": [0.071, 0.143, 0.214, 0.286, 0.357, 0.429, 0.5], "energy_mJ_per_m2": [39.2, 157, 353, 618, 915, 1163, 1260], "restoring_stress_GPa": [2.74, 5.5, 8.13, 10.12, 10.13, 6.5, 0.0], "expansion_along_the_normal_ang": [0.0, -0.01, -0.01, -0.02, -0.01, 0.0, 0.0], "gap_on_the_mesh_eV": [1.79, 1.68, 1.54, 1.36, 1.17, 1.09, 1.12], "shortest_distance_across_the_plane_ang": ["Al–As 2.47", "Al–As 2.49", "Al–As 2.53", "Al–As 2.60", "Al–As 2.70", "Al–As 2.84", "Al–As 3.02"]}, "at_the_highest_point_r2SCAN": {"on_the_coarser_mesh_mJ_per_m2": 1272, "nearest_inequivalent_atoms": [{"element": "Al", "height_ang": -4.51, "neighbours_ang": "3 As at 2.458, 1 As at 2.473", "bader_charge_e": 2.09}, {"element": "As", "height_ang": -2.04, "neighbours_ang": "1 Al at 2.473, 3 Al at 2.491", "bader_charge_e": -2.03}, {"element": "Al", "height_ang": -1.13, "neighbours_ang": "3 As at 2.491, 2 As at 3.024", "bader_charge_e": 1.95}, {"element": "As", "height_ang": 1.13, "neighbours_ang": "3 Al at 2.492, 2 Al at 3.024", "bader_charge_e": -1.97}, {"element": "Al", "height_ang": 2.04, "neighbours_ang": "1 As at 2.460, 3 As at 2.492", "bader_charge_e": 2.06}, {"element": "As", "height_ang": 4.5, "neighbours_ang": "4 Al at 2.458", "bader_charge_e": -2.1}], "cell_ang": [[4.016, 0.0, 0.0], [2.008, 3.478, 0.0], [-1.004, -0.58, 22.954]], "atoms_ang": ["As 0.000 0.000 1.227", "Al 2.008 1.159 2.046", "As 2.008 1.159 4.507", "Al 4.016 2.318 5.325", "As 4.016 2.318 7.798", "Al 0.000 0.000 8.709", "As 3.012 1.739 10.970", "Al 5.019 2.898 11.884", "As 5.019 2.898 14.344", "Al 1.004 0.580 15.160", "As 1.004 0.580 17.622", "Al 3.012 1.739 18.441", "As 3.012 1.739 20.901", "Al 5.019 2.898 21.721"]}}, "free_path": {"highest_energy_mJ_per_m2": {"r2SCAN": 1148, "HSE06": 1127, "PBEsol": 912, "LDA": 946}, "agreement": "The methods agree on the sign. They span 236, or 23% of their mean size.", "its_share_of_the_vector": 0.5, "curve_r2SCAN": {"share_of_the_vector": [0.071, 0.143, 0.214, 0.286, 0.357, 0.429, 0.5, 0.571, 0.643, 0.714, 0.786, 0.857, 0.929], "energy_mJ_per_m2": [39.1, 156, 345, 592, 858, 1068, 1148, 1068, 858, 592, 345, 156, 39.1], "restoring_stress_GPa": [2.73, 5.39, 7.73, 9.26, 8.84, 5.39, 0.0, -5.39, -8.84, -9.27, -7.73, -5.39, -2.73], "expansion_along_the_normal_ang": [0.0, -0.01, -0.02, -0.04, -0.06, -0.08, -0.08, -0.08, -0.06, -0.04, -0.02, -0.01, 0.0], "move_to_the_side_ang": [-0.01, -0.05, -0.16, -0.25, -0.36, -0.47, -0.51, -0.47, -0.36, -0.25, -0.16, -0.05, -0.01], "gap_on_the_mesh_eV": [1.79, 1.68, 1.52, 1.33, 1.15, 1.08, 1.14, 1.08, 1.15, 1.33, 1.52, 1.68, 1.79], "shortest_distance_across_the_plane_ang": ["Al–As 2.47", "Al–As 2.49", "Al–As 2.52", "Al–As 2.59", "Al–As 2.68", "Al–As 2.82", "Al–As 2.99", "Al–As 2.82", "Al–As 2.68", "Al–As 2.59", "Al–As 2.52", "Al–As 2.49", "Al–As 2.47"]}, "at_the_highest_point_r2SCAN": {"on_the_coarser_mesh_mJ_per_m2": 1160, "nearest_inequivalent_atoms": [{"element": "Al", "height_ang": -4.46, "neighbours_ang": "3 As at 2.459, 1 As at 2.469", "bader_charge_e": 2.1}, {"element": "As", "height_ang": -1.99, "neighbours_ang": "1 Al at 2.441, 1 Al at 2.469, 2 Al at 2.508", "bader_charge_e": -2.04}, {"element": "Al", "height_ang": -1.1, "neighbours_ang": "1 As at 2.441, 2 As at 2.508, 2 As at 2.994", "bader_charge_e": 1.96}, {"element": "As", "height_ang": 1.1, "neighbours_ang": "1 Al at 2.463, 2 Al at 2.514, 2 Al at 2.994", "bader_charge_e": -1.98}, {"element": "Al", "height_ang": 2.02, "neighbours_ang": "1 As at 2.457, 1 As at 2.463, 2 As at 2.514", "bader_charge_e": 2.06}, {"element": "As", "height_ang": 4.48, "neighbours_ang": "4 Al at 2.458", "bader_charge_e": -2.1}], "cell_ang": [[4.016, 0.0, 0.0], [2.008, 3.478, 0.0], [-1.447, -0.835, 22.869]], "atoms_ang": ["As 0.140 0.081 1.275", "Al 2.147 1.240 2.094", "As 2.164 1.249 4.554", "Al 4.174 2.410 5.374", "As 4.032 2.328 7.837", "Al -0.025 -0.014 8.733", "As 2.677 1.545 10.925", "Al 4.654 2.687 11.851", "As 4.707 2.718 14.308", "Al 0.691 0.399 15.125", "As 0.693 0.400 17.586", "Al 2.701 1.559 18.405", "As 2.705 1.562 20.864", "Al 4.712 2.721 21.684"]}}, "perfect_crystal_r2SCAN": {"space_group": "F-43m (216)", "unstrained_cell_to_which_the_indices_refer": {"a_ang": 5.679, "b_ang": 5.679, "c_ang": 5.679, "alpha": 90.0, "beta": 90.0, "gamma": 90.0}, "bulk_modulus_at_fixed_shape_and_sites_GPa": 76, "unstrained_gap_eV": 1.81, "atoms": [{"element": "As", "neighbours_ang": "4 Al at 2.459", "bader_charge_e": -2.11}, {"element": "Al", "neighbours_ang": "4 As at 2.459", "bader_charge_e": 2.11}]}, "run_times": ["r²SCAN relaxation of the perfect crystal, in the DFT code (2 atoms): 7 s on 8 vCPUs (AMD EPYC).", "a search of paths of slip on the learned potential PET-MAD (8 atoms): 29 s on 16 vCPUs (AMD EPYC).", "r²SCAN single points of the perfect crystal, in the DFT code (14 atoms): 59 s on 8 vCPUs (Intel Xeon).", "r²SCAN relaxations and single points along a slip, in the DFT code, 3 runs (14 atoms): 33 to 768 s each on 16 vCPUs (AMD EPYC, AMD EPYC 9755).", "HSE06 single points on r²SCAN's structures, in the DFT code (14 atoms): 187 s on 16 vCPUs (Intel Xeon).", "PBEsol search for the perfect crystal's volume, in the DFT code (2 atoms): 4 s on 8 vCPUs (AMD EPYC).", "PBEsol single points on r²SCAN's structures, in the DFT code (14 atoms): 31 s on 16 vCPUs (AMD EPYC).", "LDA search for the perfect crystal's volume, in the DFT code (2 atoms): 10 s on 8 vCPUs (Intel Xeon).", "LDA single points on r²SCAN's structures, in the DFT code (14 atoms): 34 s on 16 vCPUs (AMD EPYC)."]}